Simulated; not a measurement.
{"formula": "La2Ni15Au2", "space_group": "R-3m", "property": "magnetocrystalline anisotropy and orbital moments", "method": {"name": "r²SCAN with spin–orbit coupling, in the projected form, by second variation, summed by tetrahedra, without the spins' canting", "program": "dft", "known_error": "On 20 ferromagnetic metals in our tests, given their measured structures and orders, it had the measured easy direction for 16 and the anisotropy constant within a factor of two for 10, but another order can reverse its sign. r²SCAN has no unique form for spins that can tilt. On 60 random magnets with small cells, in the DFT code but with smearing, older PAW data and coarser k-meshes, the spin–orbit part in its multicollinear form, which we trust less, differed from the projected form's by a median of 21%, and had the other sign for 6."}, "notes": ["The anisotropy field is 2K/M, the magnetic hardness is √(K/μ₀M²), and the bound on the energy product is for a coercivity as large as that field.", "With so heavy an element, second variation can be a third off a self-consistent result.", "The anisotropy is for 0 K, and includes the dipolar energy. We haven't tested the orbital moments against measurements.", "An element's sites are numbered as they come in the structure.", "The remaining notes are on the crystal's structure and ground state.", "r²SCAN can give a metal moments that are too large, or that the real one lacks, and can choose the wrong order."], "structure": {"cell": {"a": 8.499, "c": 12.263}, "sites": [["La", "6c", 0, 0, 0.3488], ["Ni", "9d", 0.5, 0, 0.5], ["Ni", "18f", 0.2944, 0, 0], ["Ni", "18h", 0.168, 0.832, 0.1778], ["Au", "6c", 0, 0, 0.1075]], "relaxed_in": "r²SCAN", "starting_structure": "a guess, made by putting other elements into a known structure and scaling its cell"}, "values": {"anisotropy_constant_MJ_per_m3": 0.8, "anisotropy_energy_meV_per_magnetic_atom": 0.086, "easy_axis": "c", "direction_is_clear_of_the_k_point_error": true, "anisotropy_field_T": 6.4, "magnetic_hardness_parameter": 3.19, "bound_on_the_energy_product_kJ_per_m3": 20, "spin_magnetisation_T": 0.31, "orbital_moments_μB": {"spins along c": {"La": -0.012, "Ni1": 0.039, "Ni2": 0.051, "Ni3": 0.038, "Au": 0.018}, "spins along a": {"La": -0.007, "Ni1": 0.034, "Ni2": 0.052, "Ni3": 0.038, "Au": 0.009}}}, "ground_state": {"method": "r²SCAN", "program": "dft", "energy_above_hull_meV_per_atom": 103, "magnetic_order": "ferromagnetic"}, "notes_on_the_results": {"notes": ["Spin–orbit coupling is added to the collinear state by second variation. In r²SCAN the spin moments within atomic spheres are La −0.10, Ni1 0.54, Ni2 0.59, Ni3 0.52 μB.", "The easy axis is c. Spins at right angles to it, along a, cost 0.086 meV per magnetic atom more, so K = 0.80 MJ/m³, to within about 0.09 from the k-points and how they are summed.", "In meV per magnetic atom, the energy along a less that along c is made of +0.064 from spin–orbit coupling in second variation with smearing, +0.020 from removing the smearing and +0.001 from the dipolar fields between the atoms (without a sample's shape). Half the change in each element's spin–orbit energy is La +0.011, Ni +0.041, Au +0.007. That splits what two elements cause together equally between them, and would add up to the first part if second order were exact.", "Orbital moments are means over a site's atoms, projected on orthogonalised (Löwdin) atomic orbitals, in second variation, and positive where parallel to the atom's spin.", "The dipolar part is summed over the spin density of the run without spin–orbit coupling. It leaves out each atom's field on itself, taking an atom to be all the points that lie nearest to it.", "In its projected form, r²SCAN sees the spin density only along the direction that is being tested, so a tilt of the spins away from that direction has no exchange field. Symmetry lets the spins cant when they lie along some of these directions. The projected form leaves out the energy of that canting, which can exceed the whole anisotropy, and reverse its sign.", "The finest k-mesh has 4,725 points. The directions' energies are summed on it by tetrahedra, which have no smearing but converge more slowly with the k-mesh. The density, the spin and orbital moments and the elements' shares have a Gaussian smearing of 0.1 eV. The PAW data and the cutoff, of 528 eV, are the defaults of the DFT code."]}, "run_times": {"this_property": ["r²SCAN single point (19 atoms, 175 k-points, spin-polarised): 79 s on 8 vCPUs (Intel Xeon).", "NumPy and SciPy, dipolar sum over the spin density: 15 s on 8 vCPUs (Intel Xeon).", "r²SCAN single point with force-theorem magnetic anisotropy, continued from the converged state, 2 runs (19 atoms, 175 k-points, spin-polarised): 20 min (1,400-point k-mesh for the non-self-consistent bands) and 42 min (4,725-point k-mesh for the non-self-consistent bands) on 8 vCPUs (Intel Xeon).", "Together these used 8.5 vCPU-hours."]}}